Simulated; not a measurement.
{"formula": "YMnSe3", "space_group": "Pnma", "property": "magnetic ground state among collinear orders", "method": {"name": "r²SCAN", "program": "dft", "known_error": "On metals of V to Ni other than oxides and halides in our tests, it told rightly whether a magnet has a net moment or is an antiferromagnet in 82 of 96, made strong magnets' net moments 14% too large on average, and gave moments to 13 of 22 that have no magnetic order. Its competing phases and elements may have used any of our builds. Put on one zero, their energies agreed within 0.13 meV per atom in nine of ten, but about one magnetic run in fifty ended in another state."}, "notes": ["The moments are spins alone, and a site's is that within a sphere whose radius is about 0.4 of its atom's shortest bond.", "A label such as Se1 counts that element's sites, in the structure's order.", "The polarisation is averaged over about 0.1 eV.", "Without a U, r²SCAN can turn an insulating sulfide or selenide with moments into a metal, as r²SCAN did GaV₄S₈ in our tests, though most such metals had no gap in HSE06 either.", "r²SCAN can give a metal moments that are too large, or that the real one lacks, and can choose the wrong order."], "caution": "Some of these results are doubtful; see the notes after them.", "structure": {"cell": {"a": 8.08, "b": 3.953, "c": 13.476}, "sites": [["Y", "4c", 0.0971, 0.25, 0.1709], ["Mn", "4c", 0.3415, 0.25, 0.949], ["Se", "4c", 0.1904, 0.25, 0.7857], ["Se", "4c", 0.3499, 0.25, 0.5092], ["Se", "4c", 0.4823, 0.25, 0.117]], "relaxed_in": "r²SCAN", "starting_structure": "a guess, made by putting other elements into a known structure and scaling its cell"}, "values": {"magnetic_order": "ferromagnetic", "kind_of_order_is_decided_in_this_method": true, "net_moment_μB_per_formula_unit": 4.0, "magnetisation_T": 0.43, "site_moments_μB": {"Y": 0.05, "Mn": 3.93, "Se1": -0.07, "Se2": -0.09, "Se3": -0.07}, "spin_polarisation_at_fermi_level_percent": 100, "whole_band_gap_of_the_insulating_spin_eV": 0.5, "list_of_orders": [{"order": "parallel spins", "energy_meV_per_magnetic_atom": 0}, {"order": "spins opposed in half of the Mn–Mn pairs at 3.52 Å and all at 6.71 Å", "energy_meV_per_magnetic_atom": 48}, {"order": "spins opposed in all of the Mn–Mn pairs at 3.52 Å and none at 6.71 Å", "energy_meV_per_magnetic_atom": 52}, {"order": "spins opposed in all of the Mn–Mn pairs at 3.52 Å and half at 6.71 Å", "energy_meV_per_magnetic_atom": 55}]}, "ground_state": {"method": "r²SCAN", "program": "dft", "energy_above_hull_meV_per_atom": 91}, "notes_on_the_results": {"notes": ["By their coarse meshes of k-points, the list's energies can be several meV off.", "This is the lowest state found from 11 collinear starts. The list's distances and energies, per Mn, are from rougher runs with fewer k-points, on the structure relaxed from parallel spins. With the two compared states relaxed and with the full k-points, the best other state (spins opposed in all of the pairs at 3.52 Å and half at 6.71 Å) lies 36 meV per Mn higher. The list leaves out further states, from +63 up.", "It is a half-metal, with its gap in the minority spin."]}}